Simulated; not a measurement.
{"formula": "Ag2PdF8", "space_group": "P2_1/c", "property": "effective masses", "method": {"name": "r²SCAN without spin–orbit coupling or phonons, as the bare bands' conductivity masses, averaged over each edge's carriers at 300 K", "program": "The DFT code and BoltzTraP2 26.3.1"}, "notes": ["A carrier's mass is the harmonic mean over directions.", "The distance to the next band is the least at one k-point, among the states within 0.1 eV of the edge.", "A density-of-states mass is that of one band with both spins which would hold as many carriers.", "The moments are held in their order, which a real crystal may have lost at 300 K. Another order, even of nearly the same energy, can halve or double a heavy mass.", "Coordinates of k are in the reciprocal axes of the conventional cell.", "The remaining notes are on the crystal's structure and ground state.", "r²SCAN can choose the wrong magnetic order, or give one to a crystal that really has none."], "caution": "Some of these results are doubtful; see the notes after them.", "structure": {"cell": {"a": 4.508, "b": 11.695, "c": 6.831, "beta": 128.94}, "sites": [["Ag", "4e", 0.2748, 0.1902, 0.5341], ["Pd", "2a", 0, 0, 0], ["F", "4e", 0.0768, 0.5995, 0.3108], ["F", "4e", 0.0948, 0.13, 0.8719], ["F", "4e", 0.4008, 0.7233, 0.1366], ["F", "4e", 0.5231, 0.521, 0.7914]], "relaxed_in": "r²SCAN", "starting_structure": "a guess, made by putting other elements into another crystal's structure, and relaxing or resizing it with learned potentials"}, "values": {"electron_mass_mₑ": 3.1, "electron_masses_by_direction_mₑ": {"along b": 2.2, "normal to the ab plane": 2.5, "along a": 9.0}, "electron_density_of_states_mass_mₑ": 2.0, "effective_density_of_conduction_states_at_300_K_per_cm3": 7.2e+19, "conduction_bottom_at": "zone-boundary point k = (0.5, 0, 0)", "distance_to_the_next_conduction_band_of_its_spin_eV": 0.08, "distance_to_the_conduction_bottom_of_the_other_spin_eV": 1.09, "hole_mass_mₑ": 5.4, "hole_masses_by_direction_mₑ": {"at 15° from a": 2.6, "at 15° from the normal to the ab plane": 7.8, "along b": 26}, "hole_density_of_states_mass_mₑ": 7.2, "effective_density_of_valence_states_at_300_K_per_cm3": 4.9e+20, "valence_top_at": "near k = (0.33, 0, −0.29)", "distance_to_the_next_valence_band_of_its_spin_eV": 0.0, "distance_to_the_valence_top_of_the_other_spin_eV": 0.09}, "ground_state": {"method": "r²SCAN", "program": "dft", "energy_above_hull_meV_per_atom": 32, "magnetic_order": "ferromagnetic"}, "notes_on_the_results": {"notes": ["The gap of these bands, 0.67 eV, is well under HSE06's, 2.28, so their edges may be other states than the real ones, or have other shapes.", "The remaining notes are on the crystal's structure and ground state.", "Without a U, the gap in r²SCAN of a compound with moments on an open d shell can be several times too narrow."], "on_the_method": {"known_error": "We have no test on magnets or on bands as narrow as its electrons' and holes', whose masses depend strongly on the functional, and whose real carriers often hop as small polarons."}}, "run_times": {"this_property": ["r²SCAN single point with band energies, 7 runs (22 atoms, 168 k-points, spin-polarised): from 26 s (bands at 68 k-points) to 62 s (bands at 320 k-points) on 16 vCPUs (AMD EPYC), summing to 5.6 min.", "BoltzTraP2, band interpolation and Boltzmann transport (22 atoms, 14 bands, 692 irreducible k-points): 44 s on 4 vCPUs (AMD EPYC).", "Together these used 93 vCPU-minutes."]}}